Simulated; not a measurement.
{"material": "C2/c Cu₆Sn₅(001) on Fd-3m Bi₂Sn₂O₇(110)", "family": "metals on semiconductors and insulators", "design": {"substrate": "Bi2Sn2O7", "film": "Cu6Sn5", "fit": 1}, "method": "One abrupt interface between two stoichiometric slabs in vacuum, at 0 K, with the film strained to the substrate. Indices are on the axes of each space group's standard setting. Each crystal was relaxed beforehand in r²SCAN+rVV10 in VASP. The learned potential PET-MAD ranked its faces and endings, and with D3 chose the arrangement, and but for magnetic metals and some other magnets set the film's thinning and inner displacements and each slab's far face, which DFT holds as they are. r²SCAN+rVV10 in our DFT code (PAW, 480 eV, dipole correction) relaxed up to 6 Å on each side of the interface, and the same atoms of each slab alone, for up to three pairs of endings. The values are those of the pair with the highest work of separation less the cost of its two cuts, which is the potential's less what the bare slabs gain in DFT. Band edges are those of the unstrained bulk crystals in HSE06, plus any spin–orbit shift, lined up by the atoms' potentials in each slab's middle, and followed to the interface along any field there. The spin–orbit shifts of Bi₂Sn₂O₇ are HSE06's own, on that build. They're how far the whole zone's edges move, against the mean potential, when the coupling is turned on.", "check_against_measurements": {"summary": "The barriers were compared with published measurements on 249 pairs, whatever face was measured and with a pair's two barriers related by its measured gap, and were 0.45 eV off for electrons and 0.53 for holes (root mean square), with the largest misses on wide gaps. Their differences between two substrates under one metal beat predicting none, though for electrons only narrowly without the gaps of over 5 eV, but those between two metals on one substrate didn't: they were 0.44 eV off against 0.38, though 70% of those measured at 0.2 eV or more had the right sign. The works were compared with those of 62 pairs, mostly from liquid drops on ceramics or glass and then raised by 28% (the median by which the solid metals' calculated surface energies exceed their liquids' measured surface tensions), and were 0.76 J/m² too high on average, most of all on nitrides, SiC and diamond, and their differences were worse than predicting none (1.04 against 0.54 J/m²). The dipole is unchecked. Where two metals' barriers were calculated to differ by 0.65 eV or more, the measured difference was typically a third of that, so a ranking of metals is the calculation's, and may not hold in real contacts. The 25 electron barriers that were calculated at 0.6 eV or less, with 1.5 eV or more for holes, were 0.5 eV too low on average. About a fifth of the library was added after this comparison: most of its magnets, ordered alloys and semimetals, every crystal of over 24 atoms, and those with Pr, Nd or a noble gas. Eleven electron barriers with those metals, seven of them Cr's, were then 0.77 eV off, or 0.43 without Cr on BN, which was 2.2 eV too low. Three more were stopped unfinished.", "properties": {"electron barrier": {"bar": "missed, with an error in a change of substrate of 0.63 eV, against a bar of 0.40 and 1.31 for predicting no change", "least_change_taken_as_resolved": "0.65 eV"}, "hole barrier": {"bar": "missed, with an error in a change of substrate of 0.80 eV, against a bar of 0.40 and 1.71 for predicting no change", "least_change_taken_as_resolved": "0.8 eV"}}, "failed": {"a barrier's change between two metals on one substrate": "an error of 0.44 eV, against a bar of 0.40 and 0.38 for predicting no change", "work of separation": "an error in a change of 1.04 J/m², against a bar of 0.45 and 0.54 for predicting no change"}}, "known_limit": "Against measurements of liquid metals on crystals with a gap, this method's works of separation did worse than predicting no change. They are those of ideal, clean faces, and can be many times the measured ones, above all on diamond, SiC and nitrides. Our DFT code often warns that a k-mesh, which is shifted off Γ, lacks the crystal's symmetry. For 107 bulk crystals with that warning, the HSE06 gaps were within 0.1 eV of VASP's. Its effect on the slabs is untested.", "warnings": ["Nothing tests how far the two crystals would react in time, or whether this interface could be grown. Other faces, endings or oxygen contents can give very different values."], "caution": "Some of these results are doubtful; see the notes after them.", "substrate": {"formula": "Bi2Sn2O7", "space_group": "Fd-3m", "lattice_lengths_A": [10.61, 10.61, 10.61], "face": "(110)", "cells_in_the_ending": 1, "outer_planes_before_relaxing": "O₂, BiSn at 0.3 Å, O₂ at 0.7 Å, Bi₂Sn₂O₆ at 2.2 Å (the cut goes through a plane of O₄, and leaves it partly filled, with O₂)", "on_the_relaxed_bare_face": "each element's outermost atom lies at a depth of 0.0 Å for O, 0.4 Å for Bi and 0.6 Å for Sn", "hse06_gap_eV": 3.37, "r2scan_rvv10_gap_without_spin_orbit_coupling_eV": 3.09, "spin_orbit_coupling_included": true, "bare_ionisation_energy_eV": 7.22, "bare_electron_affinity_eV": 3.84}, "film": {"formula": "Cu6Sn5", "space_group": "C2/c", "lattice_lengths_A": [10.944, 7.237, 9.824], "face": "(001)", "cells_in_the_ending": 1, "outer_planes_before_relaxing": "Cu, CuSn at 0.9 Å, Sn at 1.3 Å, Cu at 2.1 Å", "on_the_relaxed_bare_face": "each element's outermost atom lies at a depth of 0.0 Å for Cu and 0.3 Å for Sn", "note": "The lattice lengths are the unstrained crystal's, and the bare levels the strained film's.", "bare_work_function_eV": null}, "fit": "2 cells of Cu₆Sn₅(001) on 1 of Bi₂Sn₂O₇(110), with [010] along [1-10], in 79.6 Å² and 176 atoms; the film is strained by +3.7% and −3.0% in the plane and −0.3% along its normal", "values": {"electron_barrier_eV": 0.33, "hole_barrier_eV": 3.04, "work_of_separation_J_per_m2": null, "shortest_distance_across_A": 1.93, "interface_dipole_eV": null}, "standard_errors": {"work_of_separation_J_per_m2": null, "electron_barrier_eV": 0.02, "hole_barrier_eV": 0.02, "interface_dipole_eV": null, "shortest_distance_across_A": 0.01}, "definitions": {"electron_barrier_eV": "The substrate's conduction edge less the Fermi level.", "hole_barrier_eV": "The Fermi level less the substrate's valence edge.", "work_of_separation_J_per_m2": "The energy to part the interface into two relaxed slabs, with the film still strained.", "shortest_distance_across_A": "The shortest distance between an atom of the substrate and one of the film.", "interface_dipole_eV": "How far joining raises the film's levels against the substrate's, from where a common vacuum level puts them.", "standard_errors": "Rough allowances for tied endings, a field in a slab, charge in r²SCAN's bands or a semimetal's gap on the k-mesh. They aren't statistical, and leave out the method's own error."}, "search": ["Bi₂Sn₂O₇ ends, before relaxing and in one cell of its face, in O₂, BiSn at 0.3 Å, O₂ at 0.7 Å, Bi₂Sn₂O₆ at 2.2 Å (the cut goes through a plane of O₄, and leaves it partly filled, with O₂)", "Cu₆Sn₅ ends, before relaxing and in one cell of its face, in Cu, CuSn at 0.9 Å, Sn at 1.3 Å, Cu at 2.1 Å"], "other_endings": null, "bonding": "shortest distance across 1.93 Å (Cu–O, the film's atom first); contacts within 1.17 times their covalent radii and 0.7 Å of both atoms' shortest: Cu–O 2.5 per nm² at 1.93–2.00 Å, Sn–O 1.3 per nm² at 2.07 Å, Sn–Sn 1.3 per nm² at 2.83 Å, Cu–Bi 1.3 per nm² at 3.02 Å", "structure": {"cell_A": [[7.503, 0.0, 0.0], [0.0, 10.61, 0.0], [0.0, 0.0, 48.0]], "symbols": "O O Bi Sn O O Bi Bi Sn Sn O O O O O O O O O O Bi Bi Sn Sn O O O O Bi Bi Sn Sn O O O O O O O O O O Bi Bi Sn Sn O O O O Bi Bi Sn Sn O O O O O O O O O O Bi Bi Sn Sn O O O O Bi Bi Sn Sn O O O O O O O O O O Bi Bi Sn Sn O O O O Bi Bi Sn Sn O O O O O O O O Bi Sn O O Sn Cu Cu Sn Cu Sn Cu Sn Cu Sn Cu Sn Cu Cu Sn Cu Sn Cu Sn Cu Sn Cu Sn Cu Cu Sn Cu Sn Cu Sn Cu Sn Cu Sn Cu Cu Sn Cu Sn Cu Sn Cu Sn Cu Sn Cu Cu Sn Cu Sn Cu Sn Cu Sn Cu Sn Cu Cu Sn Cu Sn Cu Sn Cu Sn Cu", "substrate_atoms": 110, "positions_from_the_learned_potential_A": [[5.67, 8.4, 6.83], [1.16, 7.92, 6.76], [3.98, 9.72, 7.15], [7.35, 9.35, 7.31], [1.33, 0.12, 7.51], [5.92, 0.25, 7.57], [1.62, 6.99, 8.58], [5.4, 6.33, 9.26], [1.73, 1.24, 9.11], [5.66, 1.37, 9.23], [3.43, 8.52, 8.82], [7.38, 5.56, 9.18], [7.47, 2.26, 9.13], [3.71, 0.93, 8.71], [0.13, 8.5, 9.15], [4.08, 4.67, 9.04], [1.6, 10.59, 10.68], [2.17, 2.69, 10.51], [5.25, 2.57, 10.76], [5.96, 10.57, 10.62], [0.25, 4.08, 10.85], [3.64, 9.12, 11.05], [7.49, 9.26, 11.03], [3.76, 3.96, 10.92], [5.96, 7.95, 11.34], [5.23, 5.38, 11.3], [2.2, 5.23, 11.36], [1.6, 8.02, 11.37], [5.63, 1.33, 12.86], [1.88, 1.33, 12.86], [5.63, 6.63, 12.86], [1.88, 6.63, 12.86], [0.0, 2.65, 12.86], [3.75, 0.0, 12.86], [3.75, 7.49, 12.86], [0.0, 5.77, 12.86], [3.75, 3.12, 12.86], [0.0, 10.15, 12.86], [5.3, 5.31, 14.41], [5.95, 7.96, 14.41], [1.55, 7.96, 14.41], [2.2, 5.31, 14.41], [3.75, 9.28, 14.73], [0.0, 3.98, 14.73], [3.75, 3.98, 14.73], [0.0, 9.28, 14.73], [2.2, 2.65, 15.06], [1.55, 0.0, 15.06], [5.95, 0.0, 15.06], [5.3, 2.65, 15.06], [1.88, 6.63, 16.61], [5.63, 6.63, 16.61], [1.88, 1.33, 16.61], [5.63, 1.33, 16.61], [3.75, 7.96, 16.61], [0.0, 5.31, 16.61], [0.0, 2.19, 16.61], [3.75, 0.46, 16.61], [0.0, 8.42, 16.61], [3.75, 4.84, 16.61], [1.55, 0.0, 18.16], [2.2, 2.65, 18.16], [5.3, 2.65, 18.16], [5.95, 0.0, 18.16], [0.0, 3.98, 18.49], [3.75, 9.28, 18.49], [0.0, 9.28, 18.49], [3.75, 3.98, 18.49], [5.95, 7.96, 18.81], [5.3, 5.31, 18.81], [2.2, 5.31, 18.81], [1.55, 7.96, 18.81], [5.45, 1.58, 20.33], [1.7, 1.15, 20.25], [5.66, 6.61, 20.33], [1.87, 6.61, 20.35], [7.43, 2.63, 20.39], [3.67, 10.55, 20.42], [3.76, 7.46, 20.4], [0.01, 5.76, 20.4], [3.87, 3.22, 20.43], [0.11, 10.12, 20.37], [5.25, 5.42, 21.95], [5.98, 8.02, 21.82], [1.53, 7.94, 21.92], [2.2, 5.22, 21.86], [3.89, 9.11, 22.1], [0.27, 4.05, 22.36], [3.79, 4.02, 22.39], [0.02, 9.3, 22.24], [2.2, 2.81, 22.86], [1.53, 0.07, 22.54], [5.89, 10.48, 22.7], [5.26, 2.59, 22.58], [1.71, 6.91, 24.19], [5.45, 6.41, 23.98], [1.77, 1.28, 24.11], [5.72, 1.32, 24.05], [3.48, 8.55, 24.38], [7.41, 5.54, 24.01], [7.5, 2.24, 24.23], [3.76, 1.02, 24.62], [0.12, 8.51, 24.15], [4.06, 4.82, 24.25], [1.55, 10.56, 25.62], [6.06, 0.2, 25.73], [3.72, 9.84, 26.0], [7.49, 9.14, 26.08], [5.72, 8.1, 26.35], [1.33, 7.52, 26.27], [4.98, 7.92, 41.24], [6.61, 1.24, 40.59], [5.18, 5.46, 40.27], [4.11, 0.16, 40.36], [6.6, 9.56, 39.88], [1.42, 8.31, 39.44], [6.4, 7.29, 38.94], [0.16, 0.94, 38.14], [6.37, 5.04, 37.92], [5.05, 9.2, 37.72], [6.29, 2.81, 36.92], [0.08, 7.14, 36.59], [6.15, 0.5, 36.0], [3.79, 9.97, 35.54], [1.09, 9.97, 35.54], [6.14, 8.83, 35.09], [3.77, 7.53, 34.49], [6.29, 6.53, 34.18], [5.09, 0.19, 33.41], [6.33, 4.31, 33.12], [0.08, 8.41, 32.87], [6.32, 2.09, 32.02], [5.09, 6.37, 31.78], [6.56, 10.39, 31.17], [1.41, 9.21, 30.83], [4.14, 9.29, 30.85], [6.52, 8.11, 30.26], [5.04, 1.43, 29.58], [6.35, 5.75, 29.47], [0.24, 10.13, 28.71], [6.3, 3.49, 28.5], [4.99, 7.44, 28.14], [6.35, 1.36, 27.32], [1.23, 2.61, 41.24], [2.86, 6.54, 40.59], [1.42, 0.16, 40.27], [0.36, 5.46, 40.36], [2.85, 4.25, 39.88], [5.17, 3.0, 39.44], [2.65, 1.98, 38.94], [3.91, 6.24, 38.14], [2.61, 10.35, 37.92], [1.29, 3.9, 37.72], [2.54, 8.12, 36.92], [3.83, 1.83, 36.59], [2.39, 5.8, 36.0], [0.04, 4.66, 35.54], [4.84, 4.67, 35.54], [2.39, 3.52, 35.09], [0.02, 2.22, 34.49], [2.54, 1.22, 34.18], [1.34, 5.5, 33.41], [2.58, 9.62, 33.12], [3.84, 3.11, 32.85], [2.61, 7.37, 32.08], [1.35, 1.11, 31.8], [2.79, 5.07, 31.16], [5.05, 3.93, 30.7], [0.33, 3.92, 30.67], [2.74, 2.81, 30.27], [1.29, 6.74, 29.74], [2.58, 0.52, 29.43], [3.8, 4.51, 28.29], [2.75, 8.8, 28.69], [1.25, 2.47, 27.99], [2.54, 6.68, 27.48]], "relaxed_positions_A": [[5.67, 8.4, 6.83], [1.16, 7.92, 6.76], [3.98, 9.72, 7.15], [7.35, 9.35, 7.31], [1.33, 0.12, 7.51], [5.92, 0.25, 7.57], [1.62, 6.99, 8.58], [5.4, 6.33, 9.26], [1.73, 1.24, 9.11], [5.66, 1.37, 9.23], [3.43, 8.52, 8.82], [7.38, 5.56, 9.18], [7.47, 2.26, 9.13], [3.71, 0.93, 8.71], [0.13, 8.5, 9.15], [4.08, 4.67, 9.04], [1.6, 10.59, 10.68], [2.17, 2.69, 10.51], [5.25, 2.57, 10.76], [5.96, 10.57, 10.62], [0.25, 4.08, 10.85], [3.64, 9.12, 11.05], [7.49, 9.26, 11.03], [3.76, 3.96, 10.92], [5.96, 7.95, 11.34], [5.23, 5.38, 11.3], [2.2, 5.23, 11.36], [1.6, 8.02, 11.37], [5.63, 1.33, 12.86], [1.88, 1.33, 12.86], [5.63, 6.63, 12.86], [1.88, 6.63, 12.86], [0.0, 2.65, 12.86], [3.75, 0.0, 12.86], [3.75, 7.49, 12.86], [0.0, 5.77, 12.86], [3.75, 3.12, 12.86], [0.0, 10.15, 12.86], [5.3, 5.31, 14.41], [5.95, 7.96, 14.41], [1.55, 7.96, 14.41], [2.2, 5.31, 14.41], [3.75, 9.28, 14.73], [0.0, 3.98, 14.73], [3.75, 3.98, 14.73], [0.0, 9.28, 14.73], [2.2, 2.65, 15.06], [1.55, 0.0, 15.06], [5.95, 0.0, 15.06], [5.3, 2.65, 15.06], [1.88, 6.63, 16.61], [5.63, 6.63, 16.61], [1.88, 1.33, 16.61], [5.63, 1.33, 16.61], [3.75, 7.96, 16.61], [0.0, 5.31, 16.61], [0.0, 2.19, 16.61], [3.75, 0.46, 16.61], [0.0, 8.42, 16.61], [3.75, 4.84, 16.61], [1.55, 0.0, 18.16], [2.2, 2.65, 18.16], [5.3, 2.65, 18.16], [5.95, 0.0, 18.16], [0.0, 3.98, 18.49], [3.75, 9.28, 18.49], [0.0, 9.28, 18.49], [3.75, 3.98, 18.49], [5.95, 7.96, 18.81], [5.3, 5.31, 18.81], [2.2, 5.31, 18.81], [1.55, 7.96, 18.81], [5.44, 1.59, 20.39], [1.68, 1.13, 20.32], [5.66, 6.61, 20.34], [1.86, 6.61, 20.36], [7.4, 2.62, 20.36], [3.63, 10.53, 20.4], [3.75, 7.45, 20.38], [0.0, 5.77, 20.33], [3.88, 3.23, 20.42], [0.12, 10.12, 20.37], [5.24, 5.44, 21.96], [5.97, 8.03, 21.8], [1.55, 7.97, 21.88], [2.19, 5.22, 21.84], [3.86, 9.08, 22.11], [0.26, 4.01, 22.42], [3.79, 4.04, 22.38], [0.02, 9.29, 22.26], [2.2, 2.81, 22.86], [1.51, 0.09, 22.52], [5.9, 10.51, 22.66], [5.25, 2.6, 22.56], [1.7, 6.87, 24.24], [5.46, 6.39, 24.05], [1.78, 1.28, 24.13], [5.71, 1.31, 24.05], [3.48, 8.43, 24.33], [7.4, 5.44, 24.07], [7.5, 2.23, 24.15], [3.77, 0.99, 24.55], [0.11, 8.45, 24.13], [4.04, 4.82, 24.24], [1.57, 10.47, 25.53], [6.09, 0.19, 25.71], [3.74, 9.75, 25.98], [7.49, 9.12, 26.09], [5.7, 8.04, 26.29], [1.32, 7.46, 26.24], [5.0, 7.93, 41.24], [6.63, 1.25, 40.59], [5.19, 5.47, 40.27], [4.13, 0.17, 40.36], [6.62, 9.57, 39.88], [1.43, 8.32, 39.44], [6.41, 7.3, 38.94], [0.18, 0.95, 38.14], [6.38, 5.05, 37.92], [5.06, 9.21, 37.72], [6.31, 2.82, 36.92], [0.1, 7.15, 36.59], [6.16, 0.51, 36.0], [3.81, 9.98, 35.54], [1.11, 9.99, 35.54], [6.16, 8.84, 35.09], [3.79, 7.54, 34.49], [6.31, 6.54, 34.18], [5.11, 0.2, 33.41], [6.35, 4.32, 33.12], [0.09, 8.42, 32.86], [6.36, 2.12, 32.01], [5.11, 6.37, 31.77], [6.58, 10.4, 31.18], [1.43, 9.2, 30.81], [4.16, 9.28, 30.86], [6.54, 8.12, 30.23], [5.07, 1.45, 29.56], [6.37, 5.75, 29.45], [0.25, 10.15, 28.71], [6.33, 3.5, 28.44], [4.99, 7.44, 28.14], [6.37, 1.38, 27.3], [1.25, 2.62, 41.24], [2.88, 6.55, 40.59], [1.44, 0.17, 40.27], [0.38, 5.48, 40.36], [2.87, 4.26, 39.88], [5.18, 3.01, 39.44], [2.66, 1.99, 38.94], [3.93, 6.25, 38.14], [2.63, 10.36, 37.92], [1.31, 3.91, 37.72], [2.56, 8.13, 36.92], [3.85, 1.84, 36.59], [2.41, 5.81, 36.0], [0.05, 4.68, 35.54], [4.86, 4.68, 35.54], [2.41, 3.54, 35.09], [0.04, 2.23, 34.49], [2.56, 1.23, 34.18], [1.35, 5.51, 33.41], [2.6, 9.63, 33.12], [3.86, 3.1, 32.82], [2.64, 7.38, 32.09], [1.38, 1.11, 31.78], [2.81, 5.06, 31.19], [5.06, 3.94, 30.65], [0.35, 3.9, 30.6], [2.77, 2.83, 30.22], [1.31, 6.72, 29.74], [2.62, 0.51, 29.41], [3.85, 4.49, 28.2], [2.77, 8.8, 28.68], [1.29, 2.42, 27.9], [2.56, 6.67, 27.49]], "largest_force_eV_per_A": 0.032}, "notes_on_the_results": {"warnings": ["Bi₂Sn₂O₇'s bare levels, and so the dipole, are those of its partly filled plane, and may be far from a real surface's. So may the line-up, where the crystals hardly bond.", "The comparison with measurements had no search of the whole zone, and took every spin–orbit shift from r²SCAN, so it doesn't test how the edges of Bi₂Sn₂O₇ are found here.", "Another pair of endings ties with the first, in this ranking or in the potential's alone, so its values could have come first."], "why_null": "Values of bare_work_function_eV, work_of_separation_J_per_m2, interface_dipole_eV and other_endings that aren't known to be sound are left out."}, "run_times": ["structure search with the learned potential PET-MAD and D3 (176 atoms): 623 s on 16 vCPUs (Intel Xeon).", "r²SCAN+rVV10 potentials and edges of a bulk crystal in our DFT code (22 atoms): 18 s on 16 vCPUs (AMD EPYC).", "HSE06 band edges of a bulk crystal in our DFT code (22 atoms): 12 s on 60 vCPUs (AMD EPYC).", "r²SCAN+rVV10 relaxation of a slab in our DFT code, 7 runs (66 to 176 atoms): 56 to 1,364 s each on 16 vCPUs (AMD EPYC, Intel Xeon).", "r²SCAN+rVV10 single point of a slab in our DFT code, 3 runs (176 atoms): 274 to 393 s each on 60 vCPUs (AMD EPYC, Intel Xeon).", "r²SCAN+rVV10 single point of a slab in our DFT code, 4 runs (66 to 110 atoms): 77 to 177 s each on 16 vCPUs (AMD EPYC, Intel Xeon).", "HSE06 band edges of Bi₂Sn₂O₇, at listed points and over the zone, in our DFT code (22 atoms): 24 s on 16 vCPUs (AMD EPYC).", "HSE06 band edges of Bi₂Sn₂O₇ over the zone, without and with spin–orbit coupling, each started from r²SCAN, in our DFT code (22 atoms): 488 s on 16 vCPUs (Intel Xeon)."]}